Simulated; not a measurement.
{"material": "P6₃/mmc Hf(0001) on F-43m GaN(111)A", "family": "metals on semiconductors and insulators", "design": {"substrate": "GaN F-43m", "film": "Hf", "fit": 1}, "method": "One abrupt interface between two stoichiometric slabs in vacuum, at 0 K, with the film strained to the substrate. Each crystal was relaxed beforehand in r²SCAN+rVV10 in VASP. The learned potential PET-MAD ranked its faces and endings, and with D3 chose the arrangement, and but for a ferromagnet set the film's thinning and inner displacements and each slab's far face, which DFT holds as they are. r²SCAN+rVV10 in our DFT code (PAW, 480 eV, dipole correction) relaxed up to 6 Å on each side of the interface, and the same atoms of each slab alone, for up to three pairs of endings. The values are those of the pair with the highest work of separation less what its two cuts cost in the potential. Band edges are those of the unstrained bulk crystals in HSE06, plus any spin–orbit shift from r²SCAN in VASP, lined up by the atoms' potentials in each slab's middle, and followed to the interface along any field there.", "check_against_measurements": {"summary": "The barriers were compared with published measurements on 249 pairs, whatever face was measured and with a pair's two barriers related by its measured gap, and were 0.45 eV off for electrons and 0.53 for holes (root mean square), with the largest misses on wide gaps. Their differences between two substrates under one metal beat predicting none, though for electrons only narrowly without the gaps of over 5 eV, but those between two metals on one substrate didn't: they were 0.44 eV off against 0.38, though 70% of those measured at 0.2 eV or more had the right sign. The works were compared with those of 62 pairs, mostly from liquid drops on ceramics or glass and then raised by 28% (the median by which the solid metals' calculated surface energies exceed their liquids' measured surface tensions), and were 0.76 J/m² too high on average, most of all on nitrides, SiC and diamond, and their differences were worse than predicting none (1.04 against 0.54 J/m²). The dipole is unchecked. Where two metals' barriers were calculated to differ by 0.65 eV or more, the measured difference was typically a third of that, so a ranking of metals is the calculation's, and may not hold in real contacts. The 25 electron barriers that were calculated at 0.6 eV or less, with 1.5 eV or more for holes, were 0.5 eV too low on average. About a fifth of the library was added after this comparison: most of its magnets, ordered alloys and semimetals, every crystal of over 24 atoms, and those with Pr, Nd or a noble gas. Eleven electron barriers with those metals, seven of them Cr's, were then 0.77 eV off, or 0.43 without Cr on BN, which was 2.2 eV too low. Three more were stopped unfinished.", "properties": {"electron barrier": {"bar": "missed, with an error in a change of substrate of 0.63 eV, against a bar of 0.40 and 1.31 for predicting no change", "least_change_taken_as_resolved": "0.65 eV"}, "hole barrier": {"bar": "missed, with an error in a change of substrate of 0.80 eV, against a bar of 0.40 and 1.71 for predicting no change", "least_change_taken_as_resolved": "0.8 eV"}}, "failed": {"a barrier's change between two metals on one substrate": "an error of 0.44 eV, against a bar of 0.40 and 0.38 for predicting no change", "work of separation": "an error in a change of 1.04 J/m², against a bar of 0.45 and 0.54 for predicting no change"}}, "known_limit": "Against measurements of liquid metals on crystals with a gap, this method's works of separation did worse than predicting no change. They are those of ideal, clean faces, and can be many times the measured ones, above all on diamond, SiC and nitrides. Our DFT code often warns that a k-mesh, which is shifted off Γ, lacks the crystal's symmetry. For 107 bulk crystals with that warning, the HSE06 gaps were within 0.1 eV of VASP's. Its effect on the slabs is untested.", "warnings": ["Nothing tests whether the two crystals would react, or whether this interface could be grown. Other faces, endings or oxygen contents can give very different values."], "caution": "Some of these results are doubtful; see the notes after them.", "substrate": {"formula": "GaN", "space_group": "F-43m", "lattice_lengths_A": [4.497, 4.497, 4.497], "face": "(111)A", "cells_in_the_ending": 4, "outer_planes_before_relaxing": "N, Ga₄ at 1.9 Å, N₄ at 2.6 Å", "hse06_gap_eV": 3.0, "spin_orbit_coupling_included": true, "bare_ionisation_energy_eV": 7.6, "bare_electron_affinity_eV": 4.6}, "film": {"formula": "Hf", "space_group": "P6_3/mmc", "lattice_lengths_A": [3.183, 3.183, 5.022], "face": "(0001)", "cells_in_the_ending": 1, "outer_planes_before_relaxing": "Hf, Hf at 2.5 Å", "bare_work_function_eV": 4.62}, "fit": "4 cells of Hf(0001) on 4 of GaN(111)A, with [1-210] along [10-1], in 35.0 Å² and 92 atoms; the film is strained by −0.1% and −0.1% in the plane and +0.1% along its normal", "values": {"electron_barrier_eV": 1.1, "hole_barrier_eV": 1.91, "work_of_separation_J_per_m2": 5.16, "shortest_distance_across_A": 2.03, "interface_dipole_eV": -1.07}, "standard_errors": {"electron_barrier_eV": 0.06, "hole_barrier_eV": 0.06}, "definitions": {"electron_barrier_eV": "The substrate's conduction edge less the Fermi level.", "hole_barrier_eV": "The Fermi level less the substrate's valence edge.", "work_of_separation_J_per_m2": "The energy to part the interface into two relaxed slabs, with the film still strained.", "shortest_distance_across_A": "The shortest distance between an atom of the substrate and one of the film.", "interface_dipole_eV": "How far joining raises the film's levels against the substrate's, from where a common vacuum level puts them.", "standard_errors": "Rough allowances for tied endings, a field in a slab or charge in r²SCAN's bands. They aren't statistical, and leave out the method's own error."}, "search": ["the learned potential PET-MAD, with D3's dispersion, relaxed 32 placings of 2 pairs of endings, and has a work of separation of 5.05 J/m² for this one", "GaN(111)A is made neutral by a partly filled outer plane, and ends, before relaxing and in 4 cells of its face, in N, Ga₄ at 1.9 Å, N₄ at 2.6 Å", "Hf ends, before relaxing and in one cell of its face, in Hf, Hf at 2.5 Å"], "other_endings": [], "bonding": "shortest distance across 2.03 Å (Hf–N, the film's atom first); contacts within 1.17 times their covalent radii and 0.7 Å of both atoms' shortest: Hf–N 8.6 per nm² at 2.03 Å, Hf–Ga 8.6 per nm² at 3.12 Å", "structure": {"cell_A": [[6.359, 0.0, 0.0], [-3.18, 5.507, 0.0], [0.0, 0.0, 48.0]], "symbols": "N N N Ga Ga Ga Ga N N N N Ga Ga Ga Ga N N N N Ga Ga Ga Ga N N N N Ga Ga Ga Ga N N N N Ga Ga Ga Ga N N N N Ga Ga Ga Ga N N N N Ga Ga Ga Ga N N N N Ga Ga Ga Ga N N N N Ga Ga Ga Ga N Hf Hf Hf Hf Hf Hf Hf Hf Hf Hf Hf Hf Hf Hf Hf Hf Hf Hf Hf Hf", "substrate_atoms": 72, "positions_from_the_learned_potential_A": [[4.75, 2.77, 6.99], [3.18, 5.47, 6.99], [1.62, 2.77, 6.99], [0.0, 3.42, 7.6], [1.38, 1.04, 7.6], [3.18, 3.67, 7.53], [4.99, 1.04, 7.6], [0.0, 3.69, 9.53], [1.61, 0.91, 9.53], [3.18, 3.67, 9.55], [4.75, 0.91, 9.53], [1.61, 4.58, 10.17], [3.18, 1.86, 10.17], [-1.61, 4.58, 10.17], [0.0, 1.84, 10.2], [1.59, 4.59, 12.12], [3.18, 1.84, 12.12], [-1.59, 4.59, 12.12], [-0.0, 1.84, 12.12], [0.0, 0.0, 12.77], [-1.59, 2.75, 12.77], [3.18, 0.0, 12.77], [1.59, 2.75, 12.77], [0.0, 0.0, 14.72], [-1.59, 2.75, 14.72], [3.18, 0.0, 14.72], [1.59, 2.75, 14.72], [1.59, 0.92, 15.37], [-0.0, 3.67, 15.37], [4.77, 0.92, 15.37], [3.18, 3.67, 15.37], [1.59, 0.92, 17.31], [-0.0, 3.67, 17.31], [4.77, 0.92, 17.31], [3.18, 3.67, 17.31], [3.18, 1.84, 17.96], [1.59, 4.59, 17.96], [-0.0, 1.84, 17.96], [-1.59, 4.59, 17.96], [3.18, 1.84, 19.91], [1.59, 4.59, 19.91], [-0.0, 1.84, 19.91], [-1.59, 4.59, 19.91], [-1.59, 2.75, 20.56], [-0.0, 0.0, 20.56], [1.59, 2.75, 20.56], [3.18, 0.0, 20.56], [-1.59, 2.75, 22.51], [-0.0, 0.0, 22.51], [1.59, 2.75, 22.51], [3.18, 0.0, 22.51], [-0.0, 3.67, 23.16], [1.59, 0.92, 23.16], [3.18, 3.67, 23.16], [4.77, 0.92, 23.16], [-0.01, 3.67, 25.11], [1.59, 0.91, 25.11], [3.18, 3.67, 25.11], [4.77, 0.92, 25.09], [1.59, 4.6, 25.73], [3.19, 1.83, 25.73], [-1.59, 4.59, 25.77], [-0.02, 1.83, 25.73], [1.58, 4.61, 27.67], [3.19, 1.82, 27.68], [-1.6, 4.59, 27.72], [-0.03, 1.82, 27.67], [3.17, 5.51, 28.43], [4.76, 2.75, 28.43], [-0.01, 5.5, 28.43], [1.58, 2.75, 28.15], [1.58, 2.75, 30.05], [3.18, 1.83, 41.01], [3.18, 3.67, 38.59], [3.18, 1.83, 36.03], [3.18, 3.67, 33.49], [3.17, 1.84, 30.94], [-1.59, 4.58, 41.01], [1.59, 0.91, 38.59], [-1.59, 4.59, 36.03], [1.59, 0.91, 33.49], [-1.59, 4.59, 30.96], [-0.0, 1.83, 41.01], [0.0, 3.67, 38.59], [0.0, 1.83, 36.03], [-0.01, 3.67, 33.49], [0.0, 1.84, 30.95], [1.59, 4.58, 41.01], [4.77, 0.91, 38.59], [1.59, 4.59, 36.03], [4.77, 0.92, 33.53], [1.59, 4.58, 30.95]], "relaxed_positions_A": [[4.75, 2.77, 6.99], [3.18, 5.47, 6.99], [1.62, 2.77, 6.99], [0.0, 3.42, 7.6], [1.38, 1.04, 7.6], [3.18, 3.67, 7.53], [4.99, 1.04, 7.6], [0.0, 3.69, 9.53], [1.61, 0.91, 9.53], [3.18, 3.67, 9.55], [4.75, 0.91, 9.53], [1.61, 4.58, 10.17], [3.18, 1.86, 10.17], [-1.61, 4.58, 10.17], [0.0, 1.84, 10.2], [1.59, 4.59, 12.12], [3.18, 1.84, 12.12], [-1.59, 4.59, 12.12], [0.0, 1.84, 12.12], [0.0, 0.0, 12.77], [-1.59, 2.75, 12.77], [3.18, 0.0, 12.77], [1.59, 2.75, 12.77], [0.0, 0.0, 14.72], [-1.59, 2.75, 14.72], [3.18, 0.0, 14.72], [1.59, 2.75, 14.72], [1.59, 0.92, 15.37], [0.0, 3.67, 15.37], [4.77, 0.92, 15.37], [3.18, 3.67, 15.37], [1.59, 0.92, 17.31], [0.0, 3.67, 17.31], [4.77, 0.92, 17.31], [3.18, 3.67, 17.31], [3.18, 1.84, 17.96], [1.59, 4.59, 17.96], [0.0, 1.84, 17.96], [-1.59, 4.59, 17.96], [3.18, 1.84, 19.91], [1.59, 4.59, 19.91], [0.0, 1.84, 19.91], [-1.59, 4.59, 19.91], [-1.59, 2.75, 20.56], [0.0, 0.0, 20.56], [1.59, 2.75, 20.56], [3.18, 0.0, 20.56], [-1.59, 2.75, 22.51], [0.0, 0.0, 22.51], [1.59, 2.75, 22.51], [3.18, 0.0, 22.51], [0.0, 3.67, 23.16], [1.59, 0.92, 23.16], [3.18, 3.67, 23.16], [4.77, 0.92, 23.16], [-0.0, 3.67, 25.11], [1.59, 0.92, 25.11], [3.18, 3.67, 25.11], [4.77, 0.92, 25.08], [1.59, 4.61, 25.74], [3.19, 1.83, 25.74], [-1.59, 4.59, 25.77], [-0.02, 1.83, 25.74], [1.59, 4.62, 27.68], [3.21, 1.82, 27.68], [-1.59, 4.59, 27.72], [-0.03, 1.82, 27.68], [3.18, 5.51, 28.46], [4.77, 2.76, 28.45], [-0.0, 5.5, 28.45], [1.59, 2.75, 28.13], [1.59, 2.75, 30.04], [3.17, 1.83, 40.94], [3.18, 3.67, 38.52], [3.17, 1.84, 35.96], [3.17, 3.66, 33.42], [3.17, 1.84, 30.9], [-1.6, 4.59, 40.94], [1.59, 0.92, 38.52], [-1.6, 4.59, 35.96], [1.59, 0.93, 33.42], [-1.59, 4.59, 30.98], [-0.01, 1.83, 40.94], [-0.0, 3.67, 38.52], [-0.01, 1.84, 35.96], [0.01, 3.66, 33.43], [0.0, 1.84, 30.91], [1.58, 4.59, 40.94], [4.76, 0.92, 38.52], [1.58, 4.59, 35.96], [4.76, 0.92, 33.46], [1.59, 4.58, 30.91]], "largest_force_eV_per_A": 0.026}, "notes_on_the_results": {"warnings": ["The slab of GaN carries a field, by which its levels are put 0.38 eV lower at the interface than in its middle. The values are less sure for that.", "Alone, the slab of GaN has states deep in its gap, as a face that isn't fully reconstructed does. Its bare levels, the dipole and the work may therefore be far from a real surface's."]}, "run_times": ["structure search with the learned potential PET-MAD and D3 (92 atoms): 268 s on 16 vCPUs (AMD EPYC).", "r²SCAN+rVV10 potentials and edges of a bulk crystal in our DFT code (2 atoms): 6 s on 16 vCPUs (AMD EPYC).", "HSE06 band edges of a bulk crystal in our DFT code (2 atoms): 4 s on 16 vCPUs (AMD EPYC).", "r²SCAN+rVV10 relaxation of a slab in our DFT code, 3 runs (20 to 92 atoms): 54 to 330 s each on 16 vCPUs (AMD EPYC, Intel Xeon).", "r²SCAN+rVV10 single point of a slab in our DFT code, 3 runs (20 to 92 atoms): 45 to 241 s each on 16 vCPUs (AMD EPYC, Intel Xeon)."]}